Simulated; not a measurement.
{"formula": "Mg2TaN3", "space_group": "C2/m", "property": "elastic stiffness", "method": {"name": "r²SCAN, from the stresses under strains of about 1% with the atoms relaxed, at 0 K", "program": "dft", "known_error": "In our tests of r²SCAN on semiconductors and insulators without moments, the bulk modulus was typically 6% from the measured one (167 crystals), and the shear modulus 4%, mostly too high (57)."}, "notes": ["The constants are the independent ones, in Voigt's notation, with x along a and y in the plane of a and b.", "The first three moduli are a polycrystal's, as Hill's means of Reuss's and Voigt's bounds, and they give the sound speeds and the Debye temperature. The hydrostatic bulk modulus is a single crystal's, in the limit of zero pressure. The minimum conductivity is Cahill's estimate of what vibrations alone would carry in the same solid fully disordered, at high temperature, and isn't the crystal's.", "An elastically stable crystal can still have unstable vibrations.", "The values leave out spin–orbit coupling.", "The remaining notes are on the crystal's structure and ground state.", "The gap in r²SCAN is typically 20 to 30% too narrow, by our tests."], "values": {"bulk_modulus_GPa": 200, "shear_modulus_GPa": 149, "young_modulus_GPa": 358, "poisson_ratio": 0.2, "elastically_stable": true, "elastic_constants_GPa": {"C11": 453, "C12": 106, "C13": 65.7, "C22": 457, "C23": 65.5, "C33": 419, "C44": 119, "C55": 120, "C66": 172, "C15": 37.5, "C25": -28.1, "C35": 3.2, "C46": -30.7}, "density_g_per_cm3": 7.23, "hydrostatic_bulk_modulus_GPa": 199, "bulk_modulus_bounds_GPa": [199, 200], "shear_modulus_bounds_GPa": [143, 155], "universal_anisotropy_index": 0.44, "bulk_over_shear_modulus": 1.34, "young_moduli_along_x_y_z_GPa": [407, 415, 403], "linear_compressibilities_along_x_y_z_per_TPa": [1.59, 1.54, 1.9], "longitudinal_sound_speed_km_per_s": 7.42, "transverse_sound_speed_km_per_s": 4.54, "mean_sound_speed_km_per_s": 5.01, "debye_temperature_K": 684, "minimum_lattice_thermal_conductivity_W_per_m_K": 1.9}, "structure": {"cell": {"a": 5.35, "b": 9.251, "c": 5.352, "beta": 109.66}, "sites": [["Mg", "2a", 0, 0, 0], ["Mg", "2d", 0, 0.5, 0.5], ["Mg", "4g", 0, 0.3372, 0], ["Ta", "4h", 0, 0.168, 0.5], ["N", "4i", 0.2309, 0, 0.7377], ["N", "8j", 0.2478, 0.1742, 0.2672]], "relaxed_in": "r²SCAN", "starting_structure": "a guess, made by putting other elements into another crystal's structure, and relaxing or resizing it with learned potentials"}, "ground_state": {"method": "r²SCAN", "program": "dft", "energy_above_hull_meV_per_atom": 0, "magnetic_order": "none"}, "run_times": {"this_property": ["r²SCAN relaxation in a fixed cell for the elastic constants, 9 runs (12 atoms, 160 k-points): from 21 s (5 steps) to 84 s (7 steps) on 16 vCPUs (AMD EPYC), summing to 6.2 min."]}}